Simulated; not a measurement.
{"material": "Fm-3m NaH(100) on Fm-3m SrTe(100)", "family": "junctions of semiconductors and insulators", "design": {"substrate": "SrTe", "film": "NaH", "fit": 1}, "method": "One abrupt interface between two stoichiometric slabs in vacuum, at 0 K, with the film strained to the substrate. Indices are on the axes of each space group's standard setting. Each crystal was relaxed beforehand in r²SCAN+rVV10 in VASP. The learned potential PET-MAD ranked its faces and endings, and with D3 chose the arrangement, and but for magnetic metals and some other magnets set the film's thinning and inner displacements and each slab's far face, which DFT holds as they are. r²SCAN+rVV10 in our DFT code (PAW, 480 eV, dipole correction) relaxed up to 6 Å on each side of the interface, and the same atoms of each slab alone, for up to three pairs of endings. The values are those of the pair with the highest work of separation less the cost of its two cuts, which is the potential's less what the bare slabs gain in DFT. Band edges are those of the unstrained bulk crystals in HSE06, plus any spin–orbit shift from r²SCAN in VASP, lined up by the atoms' potentials in each slab's middle, and followed to the interface along any field there.", "check_against_measurements": {"summary": "The valence offsets were compared with published measurements on 103 pairs, whatever face was measured, and the conduction offsets on 40, many of them derived from measured gaps. They were 0.91 and 0.93 eV off (root mean square). Half of the valence offsets were within 0.38 eV, but 19 missed by over 1 eV, and the worst by 3.9 eV. Sorted afterwards, those with a face that is said to be made neutral by a partly filled plane, or with a warning of a field, did no better than predicting no change, and those with a gap of over 6 eV were about 1.2 eV off. The work and the dipole are unchecked. About a fifth of the library was added after this comparison: most of its magnets, ordered alloys and semimetals, every crystal of over 24 atoms, and those with Pr, Nd or a noble gas.", "properties": {"valence offset": {"bar": "missed, with a mean error in a change of 0.92 eV, against a bar of 0.35 and 1.76 for predicting no change", "least_change_taken_as_resolved": "0.95 eV"}, "conduction offset": {"bar": "missed, with a mean error in a change of 0.70 eV, against a bar of 0.35 and 1.42 for predicting no change", "least_change_taken_as_resolved": "0.95 eV"}}}, "known_limit": "Our DFT code often warns that a k-mesh, which is shifted off Γ, lacks the crystal's symmetry. For 107 bulk crystals with that warning, the HSE06 gaps were within 0.1 eV of VASP's. Its effect on the slabs is untested.", "warnings": ["Nothing tests how far the two crystals would react in time, or whether this interface could be grown. Other faces, endings or oxygen contents can give very different values."], "substrate": {"formula": "SrTe", "space_group": "Fm-3m", "lattice_lengths_A": [6.679, 6.679, 6.679], "face": "(100)", "cells_in_the_ending": 1, "outer_planes_before_relaxing": "SrTe, SrTe at 3.3 Å", "on_the_relaxed_bare_face": "each element's outermost atom lies at a depth of 0.0 Å for Te and 0.1 Å for Sr", "hse06_gap_eV": 2.2, "r2scan_rvv10_gap_without_spin_orbit_coupling_eV": 2.1, "spin_orbit_coupling_included": true, "bare_ionisation_energy_eV": 4.61, "bare_electron_affinity_eV": 2.42}, "film": {"formula": "NaH", "space_group": "Fm-3m", "lattice_lengths_A": [4.759, 4.759, 4.759], "face": "(100)", "cells_in_the_ending": 1, "outer_planes_before_relaxing": "NaH, NaH at 2.4 Å", "on_the_relaxed_bare_face": "each element's outermost atom lies at a depth of 0.0 Å for H and 0.0 Å for Na", "note": "The lattice lengths are the unstrained crystal's, and the bare levels the strained film's.", "hse06_gap_eV": 4.9, "r2scan_rvv10_gap_without_spin_orbit_coupling_eV": 4.4, "spin_orbit_coupling_included": false, "bare_ionisation_energy_eV": 4.94, "bare_electron_affinity_eV": 0.04}, "fit": "2 cells of NaH(100) on 1 of SrTe(100), with [010] along [011], in 22.3 Å² and 44 atoms; the film is strained by −0.8% and −0.8% in the plane and +0.4% along its normal", "values": {"valence_offset_eV": -0.99, "conduction_offset_eV": 1.71, "work_of_separation_J_per_m2": 0.41, "shortest_distance_across_A": 2.63, "interface_dipole_eV": -0.66, "alignment": "straddling (type I), with the lower conduction edge in SrTe and the higher valence edge in SrTe"}, "standard_errors": {}, "definitions": {"valence_offset_eV": "The film's valence edge less the substrate's.", "conduction_offset_eV": "The film's conduction edge less the substrate's.", "work_of_separation_J_per_m2": "The energy to part the interface into two relaxed slabs, with the film still strained.", "shortest_distance_across_A": "The shortest distance between an atom of the substrate and one of the film.", "interface_dipole_eV": "How far joining raises the film's levels against the substrate's, from where a common vacuum level puts them."}, "search": ["the learned potential PET-MAD, with D3's dispersion, relaxed 32 placings, and has a work of separation of 0.50 J/m² for this one", "SrTe ends, before relaxing and in one cell of its face, in SrTe, SrTe at 3.3 Å", "NaH ends, before relaxing and in one cell of its face, in NaH, NaH at 2.4 Å"], "other_endings": [], "bonding": "shortest distance across 2.63 Å (H–Sr, the film's atom first); contacts within 1.17 times their covalent radii and 0.7 Å of both atoms' shortest: H–Sr 4.5 per nm² at 2.63 Å", "structure": {"cell_A": [[4.723, 0.0, 0.0], [0.0, 4.723, 0.0], [0.0, 0.0, 50.4]], "symbols": "Sr Te Sr Te Sr Te Sr Te Sr Te Sr Te Na H Na H Na H Na H Na H Na H Na H Na H Na H Na H Na H Na H Na H Na H Na H Na H", "substrate_atoms": 12, "positions_from_the_learned_potential_A": [[2.37, 2.36, 7.06], [0.0, 0.0, 6.93], [0.01, 0.0, 10.27], [2.36, 2.37, 10.31], [2.36, 2.36, 13.62], [0.0, 0.0, 13.62], [0.0, 0.0, 16.96], [2.36, 2.36, 16.96], [2.36, 2.35, 20.29], [4.72, 4.71, 20.28], [4.71, 4.7, 23.56], [2.35, 2.34, 23.67], [4.68, 4.7, 43.45], [4.68, 2.33, 43.47], [4.69, 2.34, 41.07], [4.69, 4.7, 41.07], [4.68, 4.7, 38.69], [2.32, 4.7, 38.69], [4.68, 2.33, 36.3], [4.68, 4.7, 36.3], [4.68, 4.7, 33.91], [2.32, 4.7, 33.91], [4.68, 2.33, 31.52], [4.68, 4.7, 31.52], [4.69, 4.69, 29.19], [4.68, 2.33, 29.12], [4.69, 2.33, 26.64], [4.69, 4.69, 26.16], [2.32, 2.33, 43.45], [2.32, 4.69, 43.47], [2.33, 4.7, 41.07], [2.32, 2.34, 41.07], [2.32, 2.33, 38.69], [4.68, 2.33, 38.69], [2.32, 4.7, 36.3], [2.32, 2.33, 36.3], [2.32, 2.33, 33.91], [4.68, 2.33, 33.91], [2.32, 4.7, 31.52], [2.32, 2.33, 31.52], [2.32, 2.33, 29.16], [2.32, 4.7, 29.12], [2.33, 4.7, 26.64], [2.33, 2.33, 27.02]], "relaxed_positions_A": [[2.37, 2.36, 7.06], [0.0, 0.0, 6.93], [0.01, 0.0, 10.27], [2.36, 2.37, 10.31], [2.36, 2.36, 13.62], [0.0, 0.0, 13.62], [0.0, 0.0, 16.96], [2.36, 2.36, 16.96], [2.36, 2.35, 20.29], [4.72, 4.71, 20.26], [4.71, 4.7, 23.54], [2.35, 2.34, 23.66], [4.69, 4.69, 43.52], [4.68, 2.33, 43.54], [4.69, 2.34, 41.14], [4.69, 4.7, 41.14], [4.69, 4.69, 38.76], [2.32, 4.69, 38.76], [4.69, 2.33, 36.37], [4.69, 4.69, 36.37], [4.69, 4.69, 33.98], [2.32, 4.69, 33.98], [4.69, 2.33, 31.59], [4.69, 4.69, 31.59], [4.69, 4.69, 29.21], [4.69, 2.33, 29.17], [4.69, 2.33, 26.63], [4.69, 4.69, 26.16], [2.32, 2.33, 43.52], [2.32, 4.69, 43.54], [2.33, 4.7, 41.14], [2.33, 2.34, 41.14], [2.32, 2.33, 38.76], [4.69, 2.33, 38.76], [2.32, 4.69, 36.37], [2.32, 2.33, 36.37], [2.32, 2.33, 33.98], [4.69, 2.33, 33.98], [2.32, 4.69, 31.59], [2.32, 2.33, 31.59], [2.32, 2.33, 29.2], [2.33, 4.69, 29.17], [2.33, 4.69, 26.64], [2.33, 2.33, 27.04]], "largest_force_eV_per_A": 0.025}, "run_times": ["structure search with the learned potential PET-MAD and D3 (44 atoms): 105 s on 16 vCPUs (AMD EPYC).", "r²SCAN+rVV10 potentials and edges of a bulk crystal in our DFT code, 2 runs (2 atoms): 5 to 7 s each on 16 vCPUs (AMD EPYC).", "HSE06 band edges of a bulk crystal in our DFT code, 2 runs (2 atoms): 4 to 7 s each on 16 vCPUs (AMD EPYC).", "r²SCAN+rVV10 relaxation of a slab in our DFT code, 3 runs (12 to 44 atoms): 16 to 77 s each on 16 vCPUs (AMD EPYC, Intel Xeon).", "r²SCAN+rVV10 single point of a slab in our DFT code, 3 runs (12 to 44 atoms): 14 to 61 s each on 16 vCPUs (Intel Xeon)."]}